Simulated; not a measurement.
{"material": "F-43m TiPtGe(110) on Pnma P₂O₅(100)", "family": "junctions of semiconductors and insulators", "design": {"substrate": "P2O5", "film": "TiPtGe", "fit": 1}, "method": "One abrupt interface between two stoichiometric slabs in vacuum, at 0 K, with the film strained to the substrate. Indices are on the axes of each space group's standard setting. Each crystal was relaxed beforehand in r²SCAN+rVV10 in VASP. The learned potential PET-MAD ranked its faces and endings, and with D3 chose the arrangement, and but for magnetic metals and some other magnets set the film's thinning and inner displacements and each slab's far face, which DFT holds as they are. r²SCAN+rVV10 in our DFT code (PAW, 480 eV, dipole correction) relaxed up to 6 Å on each side of the interface, and the same atoms of each slab alone, for up to three pairs of endings. The values are those of the pair with the highest work of separation less the cost of its two cuts, which is the potential's less what the bare slabs gain in DFT. Band edges are those of the unstrained bulk crystals in HSE06, plus any spin–orbit shift from r²SCAN in VASP, lined up by the atoms' potentials in each slab's middle, and followed to the interface along any field there.", "check_against_measurements": {"summary": "The valence offsets were compared with published measurements on 103 pairs, whatever face was measured, and the conduction offsets on 40, many of them derived from measured gaps. They were 0.91 and 0.93 eV off (root mean square). Half of the valence offsets were within 0.38 eV, but 19 missed by over 1 eV, and the worst by 3.9 eV. Sorted afterwards, those with a face that is said to be made neutral by a partly filled plane, or with a warning of a field, did no better than predicting no change, and those with a gap of over 6 eV were about 1.2 eV off. The work and the dipole are unchecked. About a fifth of the library was added after this comparison: most of its magnets, ordered alloys and semimetals, every crystal of over 24 atoms, and those with Pr, Nd or a noble gas.", "properties": {"valence offset": {"bar": "missed, with a mean error in a change of 0.92 eV, against a bar of 0.35 and 1.76 for predicting no change", "least_change_taken_as_resolved": "0.95 eV"}, "conduction offset": {"bar": "missed, with a mean error in a change of 0.70 eV, against a bar of 0.35 and 1.42 for predicting no change", "least_change_taken_as_resolved": "0.95 eV"}}}, "known_limit": "Our DFT code often warns that a k-mesh, which is shifted off Γ, lacks the crystal's symmetry. For 107 bulk crystals with that warning, the HSE06 gaps were within 0.1 eV of VASP's. Its effect on the slabs is untested.", "warnings": ["Only those faces of P₂O₅ that have small cells were tried, so it may have one of lower energy.", "Nothing tests how far the two crystals would react in time, or whether this interface could be grown. Other faces, endings or oxygen contents can give very different values."], "caution": "Some of these results are doubtful; see the notes after them.", "substrate": {"formula": "P2O5", "space_group": "Pnma", "lattice_lengths_A": [9.046, 4.888, 7.095], "face": "(100)", "cells_in_the_ending": 1, "outer_planes_before_relaxing": "O, P at 1.4 Å, O₃ at 1.7 Å, PO at 2.6 Å", "on_the_relaxed_bare_face": "each element's outermost atom lies at a depth of 0.0 Å for O and 1.3 Å for P", "hse06_gap_eV": 7.61, "r2scan_rvv10_gap_without_spin_orbit_coupling_eV": 6.35, "spin_orbit_coupling_included": false, "bare_ionisation_energy_eV": 10.94, "bare_electron_affinity_eV": 3.33}, "film": {"formula": "TiPtGe", "space_group": "F-43m", "lattice_lengths_A": [5.937, 5.937, 5.937], "face": "(110)", "cells_in_the_ending": 1, "outer_planes_before_relaxing": "TiPtGe, TiPtGe at 2.1 Å", "on_the_relaxed_bare_face": "each element's outermost atom lies at a depth of 0.0 Å for Ge, 0.3 Å for Ti and 0.3 Å for Pt", "note": "The lattice lengths are the unstrained crystal's, and the bare levels the strained film's.", "hse06_gap_eV": 1.5, "r2scan_rvv10_gap_without_spin_orbit_coupling_eV": 1.1, "spin_orbit_coupling_included": true, "bare_ionisation_energy_eV": 4.85, "bare_electron_affinity_eV": 3.35}, "fit": "3 cells of TiPtGe(110) on 2 of P₂O₅(100), with [1-1-2] along [001], in 69.4 Å² and 211 atoms; the film is strained by −2.4% and −4.9% in the plane and +3.2% along its normal", "values": {"valence_offset_eV": 6.71, "conduction_offset_eV": 0.61, "work_of_separation_J_per_m2": 0.32, "shortest_distance_across_A": 2.19, "interface_dipole_eV": 0.62, "alignment": "staggered (type II), with the lower conduction edge in P₂O₅ and the higher valence edge in TiPtGe"}, "standard_errors": {}, "definitions": {"valence_offset_eV": "The film's valence edge less the substrate's.", "conduction_offset_eV": "The film's conduction edge less the substrate's.", "work_of_separation_J_per_m2": "The energy to part the interface into two relaxed slabs, with the film still strained.", "shortest_distance_across_A": "The shortest distance between an atom of the substrate and one of the film.", "interface_dipole_eV": "How far joining raises the film's levels against the substrate's, from where a common vacuum level puts them."}, "search": ["the learned potential PET-MAD, with D3's dispersion, relaxed 32 placings, and has a work of separation of 0.81 J/m² for this one", "P₂O₅ ends, before relaxing and in one cell of its face, in O, P at 1.4 Å, O₃ at 1.7 Å, PO at 2.6 Å", "TiPtGe ends, before relaxing and in one cell of its face, in TiPtGe, TiPtGe at 2.1 Å"], "other_endings": [], "bonding": "shortest distance across 2.19 Å (Ti–O, the film's atom first); contacts within 1.17 times their covalent radii and 0.7 Å of both atoms' shortest: Ti–O 2.9 per nm² at 2.19–2.20 Å", "structure": {"cell_A": [[0.0, 7.095, 0.0], [-9.775, 0.0, 0.0], [0.0, 0.0, 56.0]], "symbols": "O P O O O O P P O O O O P O O P O O O O P P O O O O P O O P O O O O P P O O O O P O O P O O O O P P O O O O P O O P O O O O P P O O O O P O O P O O O O P P O O O O P O O P O O O O P P O O O O P O O P O O O O P P O O O O P O Ti Pt Ge Ti Pt Ge Ti Pt Ge Ti Pt Ge Ti Pt Ge Ti Pt Ge Ti Pt Ge Ti Pt Ge Ti Pt Ge Ti Pt Ge Ti Pt Ge Ti Pt Ge Ti Pt Ge Ti Pt Ge Ti Pt Ge Ti Pt Ge Ti Pt Ge Ti Pt Ge Ti Pt Ge Ti Pt Ge Ti Pt Ge Ti Pt Ge Ti Pt Ge Ti Pt Ge Ti Pt Ge Ti Pt Ge Ti Pt Ge Ti Pt Ge Ti Pt Ge Ti Pt Ge Ti Pt Ge Ti Pt Ge Ti Pt Ge", "substrate_atoms": 112, "positions_from_the_learned_potential_A": [[-1.24, 6.56, 6.64], [-1.22, 5.93, 7.93], [-9.77, 4.97, 8.22], [-2.44, 4.96, 8.23], [-1.22, 2.23, 8.34], [-1.22, 6.87, 9.22], [-3.66, 4.91, 9.22], [-1.22, 1.34, 9.48], [-3.67, 3.37, 9.57], [-3.67, 5.88, 10.3], [-4.88, 1.43, 10.47], [-2.45, 1.43, 10.47], [-3.67, 2.37, 10.79], [-1.22, 4.16, 11.14], [-3.67, 2.89, 12.14], [-1.22, 4.65, 12.5], [-0.01, 5.58, 12.85], [-2.44, 5.58, 12.85], [-1.22, 1.13, 12.94], [-1.22, 3.62, 13.68], [-3.67, 5.63, 13.83], [-1.22, 2.08, 14.02], [-3.67, 0.07, 14.17], [-3.67, 4.67, 14.91], [-4.88, 2.03, 15.0], [-2.45, 2.03, 15.0], [-3.67, 1.11, 15.34], [-1.22, 6.48, 15.67], [-3.67, 0.62, 16.71], [-1.22, 5.99, 17.03], [-0.01, 5.06, 17.38], [-2.44, 5.06, 17.38], [-1.22, 2.42, 17.46], [-1.22, 7.03, 18.21], [-3.67, 5.02, 18.36], [-1.22, 1.47, 18.54], [-3.67, 3.48, 18.69], [-3.67, 5.97, 19.44], [-4.88, 1.51, 19.52], [-2.45, 1.51, 19.52], [-3.67, 2.44, 19.85], [-1.23, 4.05, 20.36], [-3.68, 2.93, 21.23], [-1.25, 4.62, 21.69], [-0.02, 5.55, 22.02], [-2.43, 5.63, 21.98], [-1.34, 1.16, 22.22], [-1.32, 3.66, 22.98], [-3.73, 5.71, 22.85], [-1.35, 2.12, 23.29], [-3.73, 0.19, 23.17], [-3.82, 4.86, 24.01], [-5.08, 2.06, 24.18], [-2.58, 2.01, 24.35], [-3.87, 1.09, 24.42], [-4.03, 0.34, 25.68], [-6.12, 6.56, 6.64], [-6.11, 5.93, 7.93], [-4.88, 4.97, 8.22], [-7.32, 4.96, 8.23], [-6.11, 2.23, 8.34], [-6.11, 6.87, 9.22], [-8.55, 4.91, 9.22], [-6.11, 1.34, 9.48], [-8.56, 3.37, 9.57], [-8.56, 5.88, 10.3], [-9.77, 1.43, 10.47], [-7.34, 1.43, 10.47], [-8.55, 2.37, 10.79], [-6.11, 4.16, 11.14], [-8.55, 2.89, 12.14], [-6.11, 4.65, 12.5], [-4.89, 5.58, 12.85], [-7.32, 5.58, 12.85], [-6.11, 1.13, 12.94], [-6.11, 3.62, 13.68], [-8.55, 5.63, 13.83], [-6.11, 2.08, 14.02], [-8.55, 0.07, 14.17], [-8.55, 4.67, 14.91], [-9.77, 2.03, 15.0], [-7.34, 2.03, 15.0], [-8.55, 1.11, 15.34], [-6.11, 6.48, 15.67], [-8.55, 0.62, 16.71], [-6.11, 5.99, 17.03], [-4.89, 5.06, 17.38], [-7.32, 5.06, 17.38], [-6.11, 2.42, 17.46], [-6.11, 7.03, 18.21], [-8.55, 5.02, 18.36], [-6.11, 1.47, 18.54], [-8.55, 3.48, 18.69], [-8.55, 5.97, 19.44], [-9.77, 1.51, 19.52], [-7.34, 1.51, 19.52], [-8.55, 2.44, 19.84], [-6.15, 4.27, 20.1], [-8.53, 2.93, 21.23], [-6.1, 4.77, 21.45], [-4.89, 5.72, 21.79], [-7.33, 5.66, 21.92], [-6.07, 1.16, 22.0], [-5.94, 3.73, 22.63], [-8.53, 5.72, 22.93], [-6.13, 2.23, 22.96], [-8.59, 0.22, 23.14], [-8.47, 4.96, 24.15], [-0.12, 2.0, 24.33], [-7.52, 2.4, 23.71], [-8.49, 1.31, 24.24], [-7.97, 0.86, 25.54], [-1.38, 3.96, 49.23], [-0.63, 1.54, 49.13], [-9.66, 6.22, 49.36], [-1.39, 0.38, 47.1], [-0.62, 5.09, 47.05], [-3.09, 5.09, 47.07], [-1.39, 3.94, 44.9], [-0.61, 1.55, 44.93], [-9.62, 6.25, 44.91], [-1.39, 0.39, 42.76], [-0.61, 5.1, 42.76], [-3.1, 5.07, 42.76], [-1.39, 3.94, 40.59], [-0.61, 1.55, 40.59], [-9.62, 6.25, 40.59], [-1.39, 0.39, 38.43], [-0.61, 5.1, 38.43], [-3.1, 5.07, 38.43], [-1.39, 3.94, 36.26], [-0.61, 1.55, 36.26], [-9.62, 6.25, 36.26], [-1.39, 0.39, 34.09], [-0.61, 5.1, 34.09], [-3.1, 5.07, 34.09], [-1.4, 3.93, 31.98], [-0.62, 1.54, 31.95], [-9.6, 6.25, 31.97], [-1.36, 0.36, 29.8], [-0.62, 5.08, 29.86], [-3.09, 5.11, 29.8], [-1.33, 4.02, 27.67], [-0.56, 1.55, 27.78], [-9.64, 6.2, 27.59], [-4.64, 6.33, 49.23], [-3.89, 3.9, 49.13], [-3.15, 1.49, 49.36], [-4.65, 2.75, 47.1], [-3.88, 0.36, 47.05], [-6.35, 0.36, 47.07], [-4.65, 6.3, 44.9], [-3.87, 3.92, 44.93], [-3.1, 1.52, 44.91], [-4.65, 2.75, 42.76], [-3.87, 0.37, 42.76], [-6.36, 0.34, 42.76], [-4.65, 6.3, 40.59], [-3.87, 3.91, 40.59], [-3.1, 1.52, 40.59], [-4.65, 2.75, 38.43], [-3.87, 0.37, 38.43], [-6.36, 0.34, 38.43], [-4.65, 6.3, 36.26], [-3.87, 3.91, 36.26], [-3.1, 1.52, 36.26], [-4.65, 2.75, 34.09], [-3.87, 0.37, 34.09], [-6.36, 0.34, 34.09], [-4.64, 6.32, 31.91], [-3.88, 3.93, 31.93], [-3.11, 1.53, 31.92], [-4.68, 2.8, 29.76], [-3.88, 0.38, 29.72], [-6.35, 0.36, 29.77], [-4.62, 6.35, 27.45], [-3.88, 4.02, 27.71], [-2.96, 1.77, 27.83], [-7.9, 1.6, 49.23], [-7.15, 6.27, 49.13], [-6.4, 3.85, 49.36], [-7.91, 5.11, 47.1], [-7.13, 2.72, 47.05], [-9.61, 2.72, 47.07], [-7.9, 1.57, 44.9], [-7.13, 6.28, 44.93], [-6.36, 3.89, 44.91], [-7.9, 5.12, 42.76], [-7.13, 2.73, 42.76], [-9.62, 2.7, 42.76], [-7.9, 1.57, 40.59], [-7.13, 6.28, 40.59], [-6.36, 3.88, 40.59], [-7.9, 5.12, 38.43], [-7.13, 2.73, 38.43], [-9.62, 2.7, 38.43], [-7.9, 1.57, 36.26], [-7.13, 6.28, 36.26], [-6.36, 3.88, 36.26], [-7.9, 5.12, 34.09], [-7.13, 2.73, 34.09], [-9.62, 2.7, 34.09], [-7.9, 1.57, 31.95], [-7.11, 6.28, 31.93], [-6.37, 3.88, 31.94], [-7.9, 5.09, 29.78], [-7.13, 2.71, 29.78], [-9.58, 2.72, 29.83], [-7.9, 1.48, 27.51], [-7.11, 6.17, 27.75], [-6.38, 3.77, 27.47]], "relaxed_positions_A": [[-1.24, 6.56, 6.64], [-1.22, 5.93, 7.93], [-9.77, 4.97, 8.22], [-2.44, 4.96, 8.23], [-1.22, 2.23, 8.34], [-1.22, 6.87, 9.22], [-3.66, 4.91, 9.22], [-1.22, 1.34, 9.48], [-3.67, 3.37, 9.57], [-3.67, 5.88, 10.3], [-4.88, 1.43, 10.47], [-2.45, 1.43, 10.47], [-3.67, 2.37, 10.79], [-1.22, 4.16, 11.14], [-3.67, 2.89, 12.14], [-1.22, 4.65, 12.5], [-0.01, 5.58, 12.85], [-2.44, 5.58, 12.85], [-1.22, 1.13, 12.94], [-1.22, 3.62, 13.68], [-3.67, 5.63, 13.83], [-1.22, 2.08, 14.02], [-3.67, 0.07, 14.17], [-3.67, 4.67, 14.91], [-4.88, 2.03, 15.0], [-2.45, 2.03, 15.0], [-3.67, 1.11, 15.34], [-1.22, 6.48, 15.67], [-3.67, 0.62, 16.71], [-1.22, 5.99, 17.03], [-0.01, 5.06, 17.38], [-2.44, 5.06, 17.38], [-1.22, 2.42, 17.46], [-1.22, 7.03, 18.21], [-3.67, 5.02, 18.36], [-1.22, 1.47, 18.54], [-3.67, 3.48, 18.69], [-3.67, 5.97, 19.44], [-4.88, 1.51, 19.52], [-2.45, 1.51, 19.52], [-3.67, 2.45, 19.87], [-1.21, 4.05, 20.37], [-3.69, 2.94, 21.24], [-1.23, 4.6, 21.72], [-0.02, 5.54, 22.03], [-2.43, 5.59, 21.97], [-1.29, 1.16, 22.21], [-1.29, 3.63, 22.98], [-3.72, 5.71, 22.87], [-1.31, 2.08, 23.32], [-3.71, 0.18, 23.15], [-3.8, 4.81, 24.0], [-5.03, 2.07, 24.14], [-2.55, 1.97, 24.33], [-3.85, 1.07, 24.45], [-4.08, 0.25, 25.63], [-6.12, 6.56, 6.64], [-6.11, 5.93, 7.93], [-4.88, 4.97, 8.22], [-7.32, 4.96, 8.23], [-6.11, 2.23, 8.34], [-6.11, 6.87, 9.22], [-8.55, 4.91, 9.22], [-6.11, 1.34, 9.48], [-8.56, 3.37, 9.57], [-8.56, 5.88, 10.3], [-9.77, 1.43, 10.47], [-7.34, 1.43, 10.47], [-8.55, 2.37, 10.79], [-6.11, 4.16, 11.14], [-8.55, 2.89, 12.14], [-6.11, 4.65, 12.5], [-4.89, 5.58, 12.85], [-7.32, 5.58, 12.85], [-6.11, 1.13, 12.94], [-6.11, 3.62, 13.68], [-8.55, 5.63, 13.83], [-6.11, 2.08, 14.02], [-8.55, 0.07, 14.17], [-8.55, 4.67, 14.91], [-9.77, 2.03, 15.0], [-7.34, 2.03, 15.0], [-8.55, 1.11, 15.34], [-6.11, 6.48, 15.67], [-8.55, 0.62, 16.71], [-6.11, 5.99, 17.03], [-4.89, 5.06, 17.38], [-7.32, 5.06, 17.38], [-6.11, 2.42, 17.46], [-6.11, 7.03, 18.21], [-8.55, 5.02, 18.36], [-6.11, 1.47, 18.54], [-8.55, 3.48, 18.69], [-8.55, 5.97, 19.44], [-9.77, 1.51, 19.52], [-7.34, 1.51, 19.52], [-8.55, 2.45, 19.87], [-6.15, 4.28, 20.13], [-8.53, 2.94, 21.23], [-6.11, 4.77, 21.5], [-4.89, 5.7, 21.81], [-7.33, 5.66, 21.92], [-6.08, 1.18, 21.97], [-5.98, 3.72, 22.65], [-8.53, 5.7, 22.97], [-6.13, 2.2, 23.0], [-8.59, 0.17, 23.21], [-8.45, 4.84, 24.12], [-0.09, 1.97, 24.35], [-7.51, 2.32, 23.74], [-8.46, 1.25, 24.36], [-7.91, 0.76, 25.61], [-1.39, 3.96, 49.28], [-0.64, 1.54, 49.19], [-9.67, 6.22, 49.41], [-1.4, 0.38, 47.15], [-0.62, 5.09, 47.11], [-3.1, 5.09, 47.12], [-1.39, 3.94, 44.96], [-0.62, 1.55, 44.98], [-9.62, 6.25, 44.97], [-1.4, 0.39, 42.81], [-0.62, 5.1, 42.81], [-3.11, 5.07, 42.82], [-1.4, 3.94, 40.65], [-0.62, 1.55, 40.65], [-9.62, 6.25, 40.65], [-1.4, 0.39, 38.48], [-0.62, 5.1, 38.48], [-3.11, 5.07, 38.48], [-1.4, 3.94, 36.32], [-0.62, 1.55, 36.31], [-9.62, 6.25, 36.32], [-1.4, 0.39, 34.15], [-0.62, 5.1, 34.15], [-3.11, 5.07, 34.15], [-1.4, 3.93, 32.01], [-0.62, 1.55, 32.0], [-9.61, 6.25, 32.01], [-1.37, 0.36, 29.84], [-0.61, 5.08, 29.88], [-3.09, 5.11, 29.85], [-1.32, 4.03, 27.73], [-0.55, 1.56, 27.79], [-9.65, 6.2, 27.59], [-4.65, 6.33, 49.28], [-3.9, 3.9, 49.19], [-3.15, 1.49, 49.41], [-4.66, 2.75, 47.15], [-3.88, 0.36, 47.11], [-6.36, 0.36, 47.12], [-4.65, 6.3, 44.96], [-3.87, 3.92, 44.98], [-3.11, 1.52, 44.97], [-4.65, 2.75, 42.81], [-3.87, 0.37, 42.81], [-6.36, 0.34, 42.82], [-4.65, 6.3, 40.65], [-3.87, 3.91, 40.65], [-3.11, 1.52, 40.65], [-4.65, 2.75, 38.48], [-3.87, 0.37, 38.48], [-6.36, 0.34, 38.48], [-4.65, 6.3, 36.32], [-3.87, 3.91, 36.31], [-3.11, 1.52, 36.32], [-4.65, 2.75, 34.15], [-3.87, 0.37, 34.15], [-6.36, 0.34, 34.15], [-4.64, 6.31, 31.97], [-3.88, 3.92, 31.99], [-3.11, 1.52, 31.98], [-4.67, 2.78, 29.8], [-3.88, 0.36, 29.79], [-6.35, 0.35, 29.82], [-4.58, 6.37, 27.53], [-3.87, 4.04, 27.75], [-2.96, 1.78, 27.89], [-7.91, 1.6, 49.28], [-7.16, 6.27, 49.19], [-6.41, 3.85, 49.41], [-7.91, 5.11, 47.15], [-7.14, 2.72, 47.11], [-9.61, 2.72, 47.12], [-7.91, 1.57, 44.96], [-7.13, 6.28, 44.98], [-6.36, 3.89, 44.97], [-7.91, 5.12, 42.81], [-7.13, 2.73, 42.81], [-9.62, 2.7, 42.82], [-7.91, 1.57, 40.65], [-7.13, 6.28, 40.65], [-6.36, 3.88, 40.65], [-7.91, 5.12, 38.48], [-7.13, 2.73, 38.48], [-9.62, 2.7, 38.48], [-7.91, 1.57, 36.32], [-7.13, 6.28, 36.31], [-6.36, 3.88, 36.32], [-7.91, 5.12, 34.15], [-7.13, 2.73, 34.15], [-9.62, 2.7, 34.15], [-7.91, 1.57, 31.99], [-7.12, 6.29, 31.98], [-6.37, 3.89, 31.99], [-7.88, 5.11, 29.81], [-7.13, 2.72, 29.82], [-9.59, 2.72, 29.86], [-7.85, 1.53, 27.67], [-7.08, 6.19, 27.79], [-6.4, 3.75, 27.43]], "largest_force_eV_per_A": 0.162}, "notes_on_the_results": {"warnings": ["In the slab of TiPtGe, the elements' potentials have shifted from the bulk's by amounts that differ by 0.27 eV, and their mean places its edges.", "Alone, the slab of TiPtGe has states deep in its gap, as a face that isn't fully reconstructed does. Its bare levels, the dipole and the work may therefore be far from a real surface's, and so may the line-up where the crystals hardly bond.", "The joined cell has next to no gap in r²SCAN, so the offsets depend on how the states there are filled."]}, "run_times": ["structure search with the learned potential PET-MAD and D3 (211 atoms): 586 s on 16 vCPUs (Intel Xeon).", "r²SCAN+rVV10 potentials and edges of a bulk crystal in our DFT code, 2 runs (3 to 28 atoms): 5 to 7 s each on 16 vCPUs (AMD EPYC).", "HSE06 band edges of a bulk crystal in our DFT code (28 atoms): 6 s on 60 vCPUs (AMD EPYC).", "HSE06 band edges of a bulk crystal in our DFT code (3 atoms): 8 s on 16 vCPUs (AMD EPYC).", "r²SCAN+rVV10 relaxation of a slab in our DFT code, 3 runs (99 to 211 atoms): 111 to 1,317 s each on 16 vCPUs (AMD EPYC).", "r²SCAN+rVV10 single point of a slab in our DFT code, 3 runs (99 to 211 atoms): 48 to 575 s each on 16 vCPUs (AMD EPYC)."]}